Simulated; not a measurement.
{"reaction": "NbCp(CO)4 + SiH4 → Nb(SiH3)(CO)4 + CpH", "what": "Silylation in the gas: the SiH3 of SiH4 takes the place of Cp on Nb, and that leaves with its H.", "abbreviations": {"CpH": "cyclopentadiene, C5H6", "Cp": "cyclopentadienyl, C5H5"}, "about": "One reaction of two uncharged molecules in the gas. The first is a precursor for atomic layer or chemical vapour deposition, a fragment of one or the product of its earlier exchanges, and the other a co-reactant, etchant, by-product or radical that it may meet. Such reactions run where doses overlap, and are only analogues of those on a surface. The reaction was listed by rule, so the same pair may react faster in another way, and its molecules may never have been made. Each is taken as a monomer, though some, such as BH3 and many of Al's, dimerise. Formulas show which atoms are joined, and no multiple bonds.", "method": {"program": "PySCF 2.15.1, in Gaussian basis sets with density fitting. Elements beyond Kr have scalar-relativistic core potentials, and lighter ones no relativity.", "search": "The learned potential OrbMol-v2 searched each molecule's shapes, conformers and spins. It sought the path from random guesses with the bonds half made, and by drawing the free molecules together, and followed each saddle down on both sides. Isomers of one complex are taken to interconvert freely.", "structures": "The lowest few forms of each molecule and the lowest path's saddles were relaxed in ωB97X-D3(BJ), in def2-TZVP with def2-SVP on C and H. So were that path's intermediates, and the reactants' complex and the deepest one where the potential binds them by over 34 kJ/mol, in one whole spin. That functional also gave the harmonic vibrations (by finite differences), the dipoles, the Mayer bond orders and the Hirshfeld charges, whose free atoms are spherical, spin-restricted Hartree–Fock ones.", "energies": "Single points on those structures in def2-TZVPD, with no counterpoise correction. ωB97M-V is the main method, and each molecule has the spin that is lowest in it. Open shells are unrestricted, and so is a singlet saddle, pair's complex or molecule with a partly filled d shell, where ωB97X-D3(BJ) finds that lower. Those states were tested for stability only in that functional, from which the others start. The d⁰ molecules of Cr, Ru and Os were tested too, unless a doubt says otherwise, but are taken as open shells only where all four functionals prefer that by 8 kJ/mol or more, since exact exchange favours it. Other singlet molecules are restricted and untested. r²SCAN has no exact exchange, and usually puts barriers too low. Spin–orbit coupling is left out, but for the levels of free O, OH and halogen atoms, which are from separate first-order PBE0 runs in our DFT code.", "thermal_terms": "Ideal gases at 1 bar, of rigid rotors with unscaled harmonic vibrations, each in one conformer. The entropy of modes under about 100 cm⁻¹ is damped by Grimme's formula. All the methods share these terms."}, "known_errors": ["Against measurements on small molecules, ωB97M-V missed three of our five marks. Its reaction enthalpies are off by 7 kJ/mol on average (8%) in 27 cases with no transition metal, which passed, and by 20 (24%) in 14 with one, which missed. Its 16 rates of abstraction are off threefold on average, which passed. Its 12 other rates are off twentyfold, and their changes between like cases by 106%, which missed. The worst are its only two of transition metals: Ti(NMe2)4 with NH3 is ten million times too slow, for no known reason, and Fe(CO)4 with H2, which changes spin, 20,000 times too fast. Its 20 activation energies are off by 7 kJ/mol (42%), which missed. In that order CCSD(T), which lacks that Ti case, is off by 6%, 16%, elevenfold, eightfold and 21%. Four more cases have no calculated rate. Nearly all the rates are of silanes and germanes, and none is of Mo, W, Ru, Rh or Ir, nor of an exchange between centres, a silylation, an addition to an oxo or a transfer of O.", "In 47 random cases with a rate, most of them small, a separate search from other random starts gave one over ten times higher in 1 (2%), by 300,000 times, and over ten times lower in 2.", "DFT refines only the potential's lowest saddle for a stage, unless that fails. "], "molecules": {"NbCp(CO)4": {"spin": "singlet", "reacting_bonds": ["Nb–C 2.38 Å, order 0.40; summed over that group's 5 donor atoms, 1.92"], "charges_e": ["Nb +0.33"], "dipole_D": 3.51, "symmetry_number": 1}, "SiH4": {"spin": "singlet", "reacting_bonds": ["H–Si 1.48 Å, order 0.96"], "dipole_D": 0.0, "symmetry_number": 12}, "Nb(SiH3)(CO)4": {"spin": "singlet", "reacting_bonds": ["Nb–Si 2.40 Å, order 1.02"], "charges_e": ["Nb +0.31"], "dipole_D": 3.34, "symmetry_number": 1}, "CpH": {"spin": "singlet", "reacting_bonds": ["H–C 1.11 Å, order 0.92"], "dipole_D": 0.49, "symmetry_number": 2}}, "reaction_enthalpy_at_298_K_kJ_mol": {"ωB97M-V": 263.6, "PW6B95-D3(BJ)": 253.6, "PBE0-D3(BJ)": 246.4, "r²SCAN-D4": 250.1, "range": "17.2 kJ/mol, 7% of their mean size", "signs": "agree"}, "of_which_zero_point_kJ_mol": 4.1, "reaction_entropy_at_298_K_J_mol_K": 38.6, "ωB97M-V_reaction_free_energy_at_1_bar_kJ_mol": {"100 °C": 248.8, "200 °C": 244.4, "300 °C": 240.0, "400 °C": 235.5}, "paths": [{"whole_spin": "singlet", "tries": 128, "path": "The lowest found, which DFT didn't confirm whole, so it has no rate. A lower one may exist.", "stages": [{"no_saddle_in_DFT": "The potential has one between the reactants' complex and the products' complex. DFT converged no saddle from it.", "electronic_energy_of_the_potentials_saddle_over_the_free_reactants_kJ_mol": {"ωB97M-V": 318.8, "PW6B95-D3(BJ)": 292.4, "PBE0-D3(BJ)": 291.8, "r²SCAN-D4": 292.6, "range": "27.0 kJ/mol, 9% of their mean size", "signs": "agree"}}], "lowest_complexes_found": [{"what": "the products' complex", "enthalpy_over_the_free_reactants_at_298_K_kJ_mol": {"ωB97M-V": 104.7, "PW6B95-D3(BJ)": 101.7, "PBE0-D3(BJ)": 96.1, "r²SCAN-D4": 109.1, "range": "13.0 kJ/mol, 13% of their mean size", "signs": "agree"}, "entropy_at_298_K_J_mol_K": -145.9, "parting": ["Nb–C 2.31 Å, order 0.53; summed over that group's 5 donor atoms, 2.21", "H–Si 4.55 Å, order 0.00"], "forming": ["Nb–Si 2.65 Å, order 0.82", "H–C 1.10 Å, order 0.95"], "charge_on_the_first_reactants_atoms_e": 0.12}]}], "notes_on_the_results": {"doubts": ["In the product an atom bridges the metal and a Si (Si–H 1.59 Å, order 0.67), which its formula doesn't show."]}, "run_times": ["search over shapes, conformers and spins, with the learned potential OrbMol-v2, 4 runs (5 to 19 atoms): 13 to 200 s each on 4 vCPUs (AMD EPYC, Intel Xeon).", "ωB97X-D3(BJ) relaxations and vibrations, and single points in four functionals, in PySCF, 2 runs (13 to 19 atoms): 3,946 to 4,297 s each on 16 vCPUs (AMD EPYC).", "ωB97X-D3(BJ) relaxations and vibrations, and single points in four functionals, in PySCF, 2 runs (5 to 11 atoms): 24 to 154 s each on 4 vCPUs (AMD EPYC).", "search for a reaction's path, with the learned potential OrbMol-v2, 2 runs (24 atoms): 976 to 1,034 s each on 16 vCPUs (AMD EPYC).", "ωB97X-D3(BJ) saddle search and vibrations, and single points in four functionals, in PySCF (24 atoms): 44,465 s on 16 vCPUs (AMD EPYC).", "ωB97X-D3(BJ) relaxation of a complex, its vibrations, and single points in four functionals, in PySCF (24 atoms): 6,038 s on 16 vCPUs (Intel Xeon)."]}